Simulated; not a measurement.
{"formula": "Mn2TiTe6", "space_group": "C2/m", "property": "magnetic ground state among collinear orders", "method": {"name": "r²SCAN+rVV10", "program": "dft", "known_error": "On metals of V to Ni other than oxides and halides in our tests, it told rightly whether a magnet has a net moment or is an antiferromagnet in 82 of 96, made strong magnets' net moments 14% too large on average, and gave moments to 13 of 22 that have no magnetic order. Its competing phases and elements may have used one too. Put on one zero, their energies agreed within 0.13 meV per atom in nine of ten, but about one magnetic run in fifty ended in another state."}, "notes": ["The moments are spins alone, and a site's is that within a sphere whose radius is about 0.4 of its atom's shortest bond.", "A label such as Te1 counts that element's sites, in the structure's order.", "The values with spin–orbit coupling rest on a further run, with no atom moved and the spins started along c. All the others leave it out.", "The polarisation is averaged over about 0.1 eV.", "Moments that are too large can reverse the polarisation's sign, as they do in iron.", "In our tests, without rVV10, r²SCAN made most magnetic metals' net moments too large, a few by over half. A weak moment can be several times too large, and even a large one may not be real."], "caution": "Some of these results are doubtful; see the notes after them.", "structure": {"cell": {"a": 17.125, "b": 3.82, "c": 7.873, "beta": 106.31}, "sites": [["Mn", "4i", 0.3361, 0, 0.6719], ["Ti", "2a", 0, 0, 0], ["Te", "4i", 0.167, 0, 0.085], ["Te", "4i", 0.1715, 0, 0.5767], ["Te", "4i", 0.5008, 0, 0.7461]], "relaxed_in": "r²SCAN+rVV10", "starting_structure": "a guess, made by putting other elements into another crystal's structure, and relaxing or resizing it with learned potentials"}, "values": {"magnetic_order": "ferromagnetic", "kind_of_order_is_decided_in_this_method": true, "net_moment_μB_per_formula_unit": 6.34, "magnetisation_T": 0.3, "site_moments_μB": {"Mn": 3.59, "Ti": 0.19, "Te1": -0.12, "Te2": -0.22, "Te3": -0.09}, "spin_polarisation_at_fermi_level_percent": 67, "with_spin_orbit": {"sizes_of_spin_moments_μB": {"Mn": 3.61, "Ti": 0.2, "Te": {"from": 0.08, "to": 0.2}}, "net_spin_moment_μB_per_formula_unit": 6.48}, "without_it_on_the_same_k_points": {"sizes_of_spin_moments_μB": {"Mn": 3.59, "Ti": 0.16, "Te": {"from": 0.09, "to": 0.22}}, "net_spin_moment_μB_per_formula_unit": 6.26}, "list_of_orders": [{"order": "parallel spins", "energy_meV_per_magnetic_atom": 0}, {"order": "spins opposed in none of the Mn–Mn pairs at 3.82 Å, none at 3.90 Å, none at 6.48 Å and half at 6.89 Å", "energy_meV_per_magnetic_atom": 8.5}, {"order": "spins opposed in none of the Mn–Mn pairs at 3.82 Å, none at 3.90 Å, none at 6.48 Å and all at 6.89 Å", "energy_meV_per_magnetic_atom": 17.5}, {"order": "spins opposed in none of the Mn–Mn pairs at 3.82 Å, none at 3.90 Å, all at 6.48 Å and 1/3 at 6.89 Å", "energy_meV_per_magnetic_atom": 18.1}, {"order": "spins opposed in all of the Mn–Mn pairs at 3.82 Å, half at 3.90 Å, all at 6.48 Å and 2/3 at 6.89 Å", "energy_meV_per_magnetic_atom": 40}]}, "ground_state": {"method": "r²SCAN+rVV10", "program": "dft", "energy_above_hull_meV_per_atom": 29}, "notes_on_the_results": {"notes": ["By their coarse meshes of k-points, the list's energies can be several meV off.", "This is the lowest state found from 18 collinear starts. The list's distances and energies, per Mn, are from rougher runs with fewer k-points, on the structure relaxed from parallel spins. With the two compared states relaxed and with the full k-points, the best other state of short period lies 14.5 meV per Mn higher. An order that turns over less often, as with two layers up and two down, lies closer to parallel spins, at +7.5 meV per Mn with the full k-points, but isn't counted as the best other state. The list leaves out further states, from +27 up."]}}